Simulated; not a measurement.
{"series": "Light impurities in ScAl, at Al vacancies", "what_changes": "the guest", "about": "These values are gathered from the members' own records, and the series may have further members that aren't given here. A pair of members is compared in the methods that have both. The methods disagree on it if two put it in opposite orders, each by more than any stated margin, and it's otherwise too close to tell if one is within that margin. Signs are counted likewise. A percentage is null where the mean size is within the margin. Agreement between methods doesn't show that they're right.", "quantities": [{"quantity": "the static solution energy from the guest's element, with the removed atom going to its own pure element, in eV", "methods_and_checks": ["Calculated in VASP, in an ideal crystal, at r²SCAN's structures, which began from learned potentials' searches. The other methods are single points. We found no sound measurement for this sort of guest and host, so these values are unchecked."], "members": [{"member": "H", "note": "The guest's element is taken as H₂ gas.", "r²SCAN": 1.01, "r²SCAN+rVV10": 1.03, "PBEsol": 1.01, "RPBE": 1.06}, {"member": "He", "note": "The guest's element is taken as He gas.", "r²SCAN": 2.95, "r²SCAN+rVV10": 3.0, "PBEsol": 3.02, "RPBE": 2.74}, {"member": "B", "note": "The guest's element is taken as α-rhombohedral B.", "r²SCAN": 1.74, "r²SCAN+rVV10": 1.72, "PBEsol": 1.67, "RPBE": 1.69}, {"member": "O", "note": "The guest's element is taken as O₂ gas.", "r²SCAN": -4.11, "r²SCAN+rVV10": -4.16, "PBEsol": -3.8, "RPBE": -3.46}, {"member": "F", "note": "The guest's element is taken as F₂ gas.", "r²SCAN": -3.05, "r²SCAN+rVV10": -3.09, "PBEsol": -2.66, "RPBE": -2.5}, {"member": "S", "note": "The guest's element is taken as S₂ gas, which is not its standard state.", "r²SCAN": -1.08, "r²SCAN+rVV10": -1.22, "PBEsol": -1.22, "RPBE": -0.85}, {"member": "Cl", "note": "The guest's element is taken as Cl₂ gas.", "r²SCAN": 0.19, "r²SCAN+rVV10": 0.06, "PBEsol": 0.18, "RPBE": 0.52}, {"member": "Ar", "note": "The guest's element is taken as Ar gas.", "r²SCAN": 5.61, "r²SCAN+rVV10": 5.48, "PBEsol": 5.28, "RPBE": 5.64}, {"member": "I", "note": "The guest's element is taken as I₂ gas, which is not its standard state. In the lowest interstitial at least one of the host's atoms has left its own site, which may take a high barrier. The values assume that such an atom stays near, though it may go off altogether and leave the guest with a vacancy. Its own record lists a doubt.", "r²SCAN": 2.47, "r²SCAN+rVV10": 2.23, "PBEsol": 1.89, "RPBE": 2.51}], "agreement": {"margin": 0.03, "all methods": {"on_each_member's_sign": {"agree": 9, "disagree": 0}, "on_each_pair's_order": {"agree": 36, "disagree": 0}}, "r²SCAN+rVV10 against r²SCAN": {"on_each_member's_sign": {"agree": 9, "disagree": 0}, "on_each_pair's_order": {"agree": 36, "disagree": 0}, "mean_difference": -0.0756, "mean_absolute_difference_as_percent_of_the_mean_size": 3.7, "mean_absolute_difference_in_changes_between_members_as_percent_of_their_mean_size": 3.0}, "PBEsol against r²SCAN": {"on_each_member's_sign": {"agree": 9, "disagree": 0}, "on_each_pair's_order": {"agree": 36, "disagree": 0}, "mean_difference": -0.04, "mean_absolute_difference_as_percent_of_the_mean_size": 8.6, "mean_absolute_difference_in_changes_between_members_as_percent_of_their_mean_size": 9.6}, "RPBE against r²SCAN": {"on_each_member's_sign": {"agree": 9, "disagree": 0}, "on_each_pair's_order": {"agree": 36, "disagree": 0}, "mean_difference": 0.18, "mean_absolute_difference_as_percent_of_the_mean_size": 9.6, "mean_absolute_difference_in_changes_between_members_as_percent_of_their_mean_size": 9.2}}}, {"quantity": "the static binding energy of an interstitial guest to the vacancy, positive where they attract, in eV", "methods_and_checks": ["Calculated in VASP, in an ideal crystal, at r²SCAN's structures, which began from learned potentials' searches. The other methods are single points. We found no sound measurement for this sort of guest and host, so these values are unchecked."], "members": [{"member": "H", "r²SCAN": 0.67, "r²SCAN+rVV10": 0.68, "PBEsol": 0.61, "RPBE": 0.59}, {"member": "He", "r²SCAN": 1.42, "r²SCAN+rVV10": 1.41, "PBEsol": 1.29, "RPBE": 1.51}, {"member": "B", "r²SCAN": 0.67, "r²SCAN+rVV10": 0.77, "PBEsol": 0.97, "RPBE": 0.45}, {"member": "O", "r²SCAN": 0.63, "r²SCAN+rVV10": 0.62, "PBEsol": 0.58, "RPBE": 0.63}, {"member": "F", "r²SCAN": 1.37, "r²SCAN+rVV10": 1.38, "PBEsol": 1.28, "RPBE": 1.24}, {"member": "S", "r²SCAN": 1.47, "r²SCAN+rVV10": 1.5, "PBEsol": 1.55, "RPBE": 1.43}, {"member": "Cl", "r²SCAN": 2.1, "r²SCAN+rVV10": 2.13, "PBEsol": 2.08, "RPBE": 2.01}, {"member": "Ar", "r²SCAN": 3.33, "r²SCAN+rVV10": 3.37, "PBEsol": 3.27, "RPBE": 3.22}, {"member": "I", "note": "In the lowest interstitial at least one of the host's atoms has left its own site, which may take a high barrier. The values assume that such an atom stays near, though it may go off altogether and leave the guest with a vacancy. Its own record lists a doubt.", "r²SCAN": 3.79, "r²SCAN+rVV10": 3.9, "PBEsol": 4.01, "RPBE": 3.4}], "agreement": {"margin": 0.03, "all methods": {"on_each_member's_sign": {"agree": 9, "disagree": 0}, "on_each_pair's_order": {"agree": 31, "disagree": 4, "too_close_to_tell": 1}}, "r²SCAN+rVV10 against r²SCAN": {"on_each_member's_sign": {"agree": 9, "disagree": 0}, "on_each_pair's_order": {"agree": 34, "disagree": 0, "too_close_to_tell": 2}, "mean_difference": 0.0344, "mean_absolute_difference_as_percent_of_the_mean_size": 2.3, "mean_absolute_difference_in_changes_between_members_as_percent_of_their_mean_size": 3.8}, "PBEsol against r²SCAN": {"on_each_member's_sign": {"agree": 9, "disagree": 0}, "on_each_pair's_order": {"agree": 33, "disagree": 0, "too_close_to_tell": 3}, "mean_difference": 0.0211, "mean_absolute_difference_as_percent_of_the_mean_size": 6.5, "mean_absolute_difference_in_changes_between_members_as_percent_of_their_mean_size": 12.6}, "RPBE against r²SCAN": {"on_each_member's_sign": {"agree": 9, "disagree": 0}, "on_each_pair's_order": {"agree": 32, "disagree": 3, "too_close_to_tell": 1}, "mean_difference": -0.108, "mean_absolute_difference_as_percent_of_the_mean_size": 7.4, "mean_absolute_difference_in_changes_between_members_as_percent_of_their_mean_size": 11.8}}}]}